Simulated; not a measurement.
{"property": "ideal biaxial strength", "host": "HfO2", "host_structure": "baddeleyite", "load": "biaxial tension in (1 0 0)", "series": ["Ideal strengths of baddeleyite HfO2", "The ideal strength of baddeleyite crystals in biaxial tension in (1 0 0)"], "definition": "The crystal is stretched equally along x and y, in (1 0 0), as in a strained film. It is free along the normal, and its atoms relax. The stress is the mean of xx and yy. The x axis is along [0 1 0]. The ideal strength is the first peak of the true stress against the engineering strain, along a path that keeps the cell's periodicity and the symmetry that the load leaves. It is an upper bound for a crystal with no defects, and real ones usually fail far below it.", "method": "r²SCAN, PBEsol and RPBE each relaxed the crystal and followed its own path, in VASP 6.6.1 (a patched build), in a cell of 12 atoms with 160 k-points and Gaussian smearing of 0.07 eV. All values are from plane waves to 600 eV and the PAW datasets Hf_sv_GW and O_GW_new. Stresses were corrected for the basis's Pulay stress. An optimiser of ours relaxed whatever the load's symmetry leaves free, until what was left should change the stress by about 1% or 0.02 GPa, though a point, even the peak, can be some 6% high where the crystal is about to give way. The highest point was then nudged, within that symmetry, and relaxed again more tightly. A fall of under 2% or 0.03 GPa isn't counted as a peak. The peak is the highest calculated point, so its strain can be off by half a step, and its stress can be about 2% low. HSE06 is a single point at r²SCAN's peak, on 20 k-points. Its stress is the slope of its energy along that path, with r²SCAN's change to the finer mesh added, so it only estimates its own peak. The runs had no spin. r²SCAN's path was tested near its highest stress, and further back if it was unstable there. The test took the phonons by finite displacements (Phonopy), at the 2 wavevectors of a supercell of 24 atoms with 24 k-points, and long waves in every direction from the elastic constants under that stress. It misses instabilities at other wavevectors, and any that has healed by that strain. Wavevectors are in the conventional cell's reciprocal vectors. Gaps are those on the k-mesh. There is no spin–orbit coupling, zero-point motion or temperature.", "known_errors": "Values of this sort haven't been checked against measurements. In a sample of cases, a finer k-mesh with less smearing moved most peaks by under 1%, but several metals' by up to 7%. Where a curve pauses, the mesh can also decide whether that pause counts as the first peak, and so change the value severalfold. Single points in a second code, our DFT code, on the same structures gave most peak stresses within 2%, and all over 1 GPa within 6%. Where PBEsol's peak was estimated in the same way as HSE06's, as a test, it missed that functional's own by 1% at the median, but by over 10% in a few cases.", "doubts": ["Some of these results are doubtful; see the notes after them."], "peak_stress_GPa": {"r2SCAN": 15.7, "PBEsol": 15.4, "RPBE": 8.34, "HSE06": 13.6}, "agreement": "The methods span 7.36 GPa, or 56% of their mean size.", "strain_at_the_peak_percent": {"r2SCAN": 5.0, "PBEsol": 5.0, "RPBE": 3.0}, "how_the_path_ends": {"r2SCAN, PBEsol and RPBE": "The stress passes through a smooth peak."}, "earlier_instability": "In r²SCAN no tested phonon or long wave is clearly unstable at a strain of 4.8%, where the stress is 100% of its highest.", "peak_stress_over_modulus_under_this_load_r2SCAN": 0.036, "unstrained_crystal": {"space_group": "P2_1/c (14)", "conventional_cell_to_which_the_indices_refer": {"r2SCAN": {"a_ang": 5.109, "b_ang": 5.18, "c_ang": 5.281, "beta": 99.51}, "PBEsol": {"a_ang": 5.096, "b_ang": 5.178, "c_ang": 5.265, "beta": 99.64}, "RPBE": {"a_ang": 5.199, "b_ang": 5.238, "c_ang": 5.393, "beta": 99.74}}, "modulus_under_this_load_from_the_elastic_constants_r2SCAN_GPa": 439, "the_same_from_a_parabola_through_the_path's_first_three_points_r2SCAN_GPa": 439, "structure_r2SCAN": {"cell_ang": [[0.0, -0.844, 5.038], [5.18, 0.0, 0.0], [0.0, 5.281, 0.0]], "atoms_ang": ["Hf 0.217 0.864 1.394", "Hf 2.807 0.932 3.645", "Hf 4.963 3.573 3.645", "Hf 2.373 3.505 1.394", "O 1.741 1.747 0.358", "O 4.331 0.049 4.680", "O 3.439 2.690 4.680", "O 0.849 4.387 0.358", "O 3.926 2.155 2.256", "O 1.336 -0.359 2.782", "O 1.254 2.282 2.782", "O 3.844 4.795 2.256"]}}, "path_r2SCAN": {"columns": ["strain_percent", "stress_GPa", "energy_meV_per_atom", "volume_change_percent", "strain_along_z_percent", "the_Hf–O_bond_that_stretches_most_ang", "gap_eV"], "rows": ["0.0 | 0.0 | 0.0 | 0.0 | 0.0 | 2.231 | 4.55", "0.8 | 3.42 | 2.0 | 1.0 | -0.6 | 2.255 | 4.54", "2.0 | 8.22 | 12.0 | 2.5 | -1.5 | 2.294 | 4.54", "3.0 | 11.7 | 26.4 | 3.7 | -2.2 | 2.337 | 4.44", "4.0 | 14.5 | 45.4 | 5.1 | -2.9 | 2.399 | 4.38", "4.8 | 15.7 | 62.7 | 6.3 | -3.2 | 2.478 | 4.39", "5.0 | 15.7 | 67.5 | 6.6 | -3.3 | 2.509 | 4.42", "5.2 | 15.3 | 73.1 | 7.2 | -3.3 | 2.558 | 4.48", "5.5 | -5.68 | 69.5 | 16.2 | 4.4 | 3.885 | 5.48", "6.0 | -6.07 | 64.7 | 17.1 | 4.3 | 4.018 | 5.31"]}, "tests_of_stability_r2SCAN": {"columns": ["strain_percent", "lowest_phonon", "stiffness_of_the_softest_long_wave_GPa"], "rows": ["4.8 | 2.39 THz at q = (0.5, 0.5, -0.5) | 36.4"]}, "path_PBEsol_strain_percent_and_stress_GPa": "0.0 0.0; 0.8 3.27; 2.0 7.84; 3.0 11.1; 4.0 13.9; 5.0 15.4; 5.2 15.3; 5.5 14.6; 6.0 -4.98", "path_RPBE_strain_percent_and_stress_GPa": "0.0 0.0; 0.8 2.94; 1.4 4.92; 1.7 5.81; 2.0 6.62; 2.5 7.81; 3.0 8.34; 3.2 8.08; 4.0 -7.61", "at_the_highest_stress_r2SCAN": {"space_group": "P2_1/c (14)", "stresses_xx_yy_zz_yz_xz_xy_GPa_tension_positive": [16.5, 14.9, 0.01, 0.01, 0.0, 0.0], "bonds_in_the_cell_with_their_lengths_unstrained_and_here_ang": ["4 Hf–O: 2.23 to 2.51", "2 O–O: 2.57 to 2.62", "4 Hf–O: 2.14 to 2.18", "4 Hf–O: 2.24 to 2.27", "4 Hf–O: 2.05 to 2.07", "4 Hf–O: 2.14 to 2.16", "4 Hf–O: 2.04 to 2.05", "4 O–O: 2.53 to 2.49", "4 Hf–O: 2.16 to 2.12"], "structure": {"cell_ang": [[0.0, -0.869, 4.873], [5.439, 0.0, 0.0], [0.0, 5.545, 0.0]], "atoms_ang": ["Hf 0.306 0.961 1.347", "Hf 3.026 0.942 3.527", "Hf 5.133 3.714 3.527", "Hf 2.413 3.734 1.347", "O 1.800 1.909 0.316", "O 4.519 -0.005 4.558", "O 3.639 2.767 4.558", "O 0.920 4.681 0.316", "O 4.163 2.153 2.202", "O 1.443 -0.249 2.671", "O 1.276 2.523 2.671", "O 3.996 4.925 2.202"]}}, "gaps_there_on_HSE06's_mesh_eV": {"HSE06": 5.7, "r2SCAN": 4.6}, "notes_on_the_results": {"doubts": ["The functionals peak at very different strains, so they may not fail in the same way."]}, "run_times": ["r²SCAN relaxation of the crystal, in VASP (12 atoms): 410 s on 32 vCPUs (AMD EPYC).", "r²SCAN relaxations along the path, in VASP, 3 runs (12 atoms): 534 to 2,314 s each on 32 vCPUs (AMD EPYC, Intel Xeon).", "HSE06 single point at the peak, in VASP (12 atoms): 510 s on 32 vCPUs (AMD EPYC).", "r²SCAN single point at the peak, in VASP (12 atoms): 27 s on 32 vCPUs (AMD EPYC).", "r²SCAN phonons and stiffness of the unstrained crystal, in VASP (24 atoms): 1,465 s on 32 vCPUs (Intel Xeon).", "r²SCAN phonons and stiffness of the strained crystal, in VASP (24 atoms): 5,939 s on 32 vCPUs (AMD EPYC).", "PBEsol relaxation of the crystal, in VASP (12 atoms): 222 s on 32 vCPUs (AMD EPYC).", "PBEsol relaxations along the path, in VASP, 2 runs (12 atoms): 504 to 1,498 s each on 32 vCPUs (AMD EPYC).", "RPBE relaxation of the crystal, in VASP (12 atoms): 280 s on 32 vCPUs (AMD EPYC).", "RPBE relaxations along the path, in VASP, 2 runs (12 atoms): 814 to 1,250 s each on 32 vCPUs (AMD EPYC)."]}